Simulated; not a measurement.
{"formula": "Li3US4", "space_group": "P2/c", "property": "effective masses", "method": {"name": "r²SCAN without spin–orbit coupling or phonons, as the bare bands' conductivity masses, averaged over each edge's carriers at 300 K", "program": "The DFT code and BoltzTraP2 26.3.1"}, "notes": ["A carrier's mass is the harmonic mean over directions.", "The distance to the next band is the least at one k-point, among the states within 0.1 eV of the edge.", "The moments are held in their order, which a real crystal may have lost at 300 K. Another order, even of nearly the same energy, can halve or double a heavy mass.", "Values are capped at 50 mₑ. A heavier mass is only rough, and the interpolation's noise can make it far too light.", "In reality an actinide's 5f bands are much changed by spin–orbit coupling and by correlation, which are left out, so the figures for any edge that is made of them are only a rough guide.", "The remaining notes are on the crystal's structure and ground state.", "A partly filled 5f shell has several states in r²SCAN, and a calculation can end in one that is up to 0.1 eV per atom above the lowest, with another gap and another ranking of the magnetic orders.", "The ground state's moments on uranium are the spins alone, without the orbital moments that spin–orbit coupling brings. The real moments on uranium, and their order, may be quite different, or they may vanish.", "r²SCAN puts the filled 5f levels of uranium too high and the empty ones too low, so the real gap may be much wider than r²SCAN's.", "With spin–orbit coupling a gap in r²SCAN is usually too narrow, so it needn't be nearer the real one than the gap without.", "r²SCAN can choose the wrong magnetic order, or give one to a crystal that really has none."], "caution": "Some of these results are doubtful; see the notes after them.", "values": {"electron_mass_mₑ": 36, "electron_masses_by_direction_mₑ": {"along c": 19, "normal to the bc plane": "over 50", "along b": "over 50"}, "electron_density_of_states_mass_mₑ": 15, "effective_density_of_conduction_states_at_300_K_per_cm3": 1.5e+21, "distance_to_the_next_conduction_band_of_its_spin_eV": 0.0, "hole_mass_mₑ": "over 50", "hole_masses_by_direction_mₑ": {"at 16° from the normal to the bc plane": "over 50", "along b": "over 50", "at 16° from c": "over 50"}, "hole_density_of_states_mass_mₑ": 26, "effective_density_of_valence_states_at_300_K_per_cm3": 3.4e+21, "distance_to_the_next_valence_band_of_its_spin_eV": 0.0}, "structure": {"cell": {"a": 6.484, "b": 7.569, "c": 6.649, "beta": 110.38}, "sites": [["Li", "2e", 0, 0.1029, 0.25], ["Li", "2e", 0, 0.6433, 0.25], ["Li", "2f", 0.5, 0.884, 0.25], ["U", "2f", 0.5, 0.356, 0.25], ["S", "4g", 0.2472, 0.1267, 0.0106], ["S", "4g", 0.261, 0.3866, 0.4995]], "relaxed_in": "r²SCAN", "starting_structure": "a guess, made by putting other elements into another crystal's structure, and relaxing or resizing it with learned potentials"}, "ground_state": {"method": "r²SCAN", "program": "dft", "energy_above_hull_meV_per_atom": 0, "magnetic_order": "antiferromagnetic"}, "notes_on_the_results": {"notes": ["Electrons: 19.4 mₑ along c, 58 normal to the bc plane and 67 along b, with a harmonic mean of 35.9. Their density-of-states mass, with all bands and valleys, is 15.4 mₑ. At the edge's own wavevector, the next band of its spin lies 0.09 eV higher. Among the states within 0.1 eV of the edge, that vertical distance falls to zero.", "Holes: 180 mₑ at 16° from the normal to the bc plane, 210 along b and 490 at 16° from c, with a harmonic mean of 240. Their density-of-states mass, with all bands and valleys, is 26.2 mₑ. At the edge's own wavevector, the next band of its spin lies 0.03 eV lower. Among the states within 0.1 eV of the edge, that vertical distance falls to zero.", "HSE06 puts a band edge in another valley, so the masses may differ from these.", "The gap of these bands, 1.19 eV, is well under HSE06's, 2.35, so their edges may be other states than the real ones, or have other shapes.", "The magnetic cell is twice as large as the crystal's primitive cell. That folds the bands, so the next band can be the same one, brought from another wavevector."], "on_the_method": {"known_error": "We have no test on magnets or on bands as narrow as its electrons' and holes', whose masses depend strongly on the functional, and whose real carriers often hop as small polarons."}}, "run_times": {"this_property": ["r²SCAN single point with band energies, 6 runs (32 atoms, 64 k-points, spin-polarised): from 31 s (bands at 5 k-points) to 5.4 min (bands at 320 k-points) on 16 vCPUs (Intel Xeon), summing to 11 min.", "BoltzTraP2, band interpolation and Boltzmann transport (32 atoms, 22 bands, 109 irreducible k-points): 8 s on 4 vCPUs (AMD EPYC).", "Together these used 2.9 vCPU-hours."]}}